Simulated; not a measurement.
{"film": "amorphous In–Ga–Zn oxide (In:Ga:Zn = 1:3:2)", "defect": "one H in an oxygen vacancy", "series": "Single H atoms in oxygen vacancies in amorphous In–Ga–Zn oxide (In:Ga:Zn = 1:3:2), from site to site", "method": "Plane-wave PAW DFT in our DFT code, at the one k-point (¼, ¼, ¼) and at the film's own fixed lattice. r²SCAN found the structures, with the middle of a smooth cutoff at 330 eV in the searches and then at 540 eV. HSE06, DD-PBE0 and HISS are single points at those structures, at 510 eV. DD-PBE0 has 1/ε∞ = 0.294 of exact exchange, by the film's calculated ε∞, and HISS is a double range-separated hybrid. An even number of electrons was relaxed without spin, and then tested for a lower magnetic state in r²SCAN, but in the hybrids only at saddles with a narrow gap. \"HSE06, relaxed\" is no single point, but has each structure converged again in HSE06. At each charge DFT relaxed starting structures about the site, and for a full shell that stayed there a learned potential proposed more. The lowest form at the site was taken, which needn't be the lowest in the cell. Where hops were searched, it then settled, step by step, into any lower minimum that it reaches with its electrons kept, either over less than 0.2 eV or, if that minimum is no hop away, by a way no higher than its lowest hop. Values are for the settled form unless they say otherwise. Only forms with the H on metal were searched, and a hydroxyl beside trapped electrons may lie lower. Further electrons count as the defect's if a metal within 4.2 Å of the H has a good share of them, so their trap may be a new bond beside it. Some starts at −1 moved metals or an O by 1 to 3 Å to make room for one, and how fast such a form arises is unknown. The learned potential followed up only the first round of those starts, and only where that gave a new or lower form. A hop moves an O or H by over 1.5 Å to another site, or changes what an H is bonded to. It keeps any trapped electrons at every minimum and saddle on its way, and in r²SCAN has a barrier back of at least 0.15 eV. Its barrier is r²SCAN's highest saddle over the start, with no zero-point energy or correction for images. Where it has several, those within 0.1 eV of that one were tested too, and some lower ones, as where its prefactor is large. Its rate adds the waiting time over any of them that lengthens the wait by a quarter or more in some method. An untested one may still be the slowest. A rate is along that one way, and counts no time in any minimum but the start. A hop's end may fall further. A single hop may be undone, so these aren't the activation energies of diffusion. Climbing-image nudged elastic bands (NEBs) ran towards the likeliest neighbouring minima. A saddle was sought at each hump, and any that converged was relaxed down both sides, until saddles, or NEBs with no hump, joined the two ends, or a few rounds had run. The lowest hops found are given, with each sort of end in turn. Rates are from harmonic transition-state theory with quantum modes and no thermal expansion, times Skodje and Truhlar's tunnelling factor for a parabolic barrier. A prefactor is one saddle's rate divided by exp(−barrier/kT), so it includes the zero-point energy, which the barrier leaves out. Every method's rate has r²SCAN's prefactor, in which any other mode within 15 cm⁻¹ of zero counts as 15. The modes are the whole cell's, at the lower cutoff. Structures and charges are r²SCAN's. In, Ga and Zn count as bonded to O within 2.65, 2.35 and 2.5 Å, and to H within 2.45, 2.2 and 2.25. A bond to O is broken or made if it passes that by 0.15 Å on both sides. Coordinates are in Å from the O, the vacant site, the H or the middle of two H.", "film's_making": "The film is modelled by 8 cubic, periodic and stoichiometric cells of 168 atoms, with no surface and no hydrogen of their own. A learned potential cooled each from a melt, at 10 K/ps from 1,900 to 700 K, at no pressure. r²SCAN relaxed the cells to zero pressure, though a cube keeps a shear stress of about 1 GPa, and aged them: it put a vacancy (neutral, and +2) or a proton at each O, or a hydride beside each metal atom, relaxed, undid that and relaxed again, and kept any form that was over 0.04 eV lower with no O–O or metal–metal bond. A wider search can still find lower ones. A sputtered or ALD film isn't made so, and its structure may differ.", "known_errors": "At 34 sites r²SCAN's search was repeated with twice the effort and another seed. Of their 50 lowest barriers, 37 stayed within 0.05 eV. The rest moved by a median of 24%, and three several-fold, mostly as the defect began in another form. At the full cutoff and with opposite finite differences, 12 hops' r²SCAN prefactors moved by 0.08 of a decade (root mean square; 20%), but the harmonic approximation itself wasn't tested. Converged again in cells eight times as large, in r²SCAN at the lower cutoff, 61 barriers moved by 0.10 eV (root mean square; 12% of their mean), and most where the defect rearranges the film widely. Nine more had saddles whose filled level lay over r²SCAN's conduction edge or within 0.3 eV of it, and at least four of those ionised. Even with their electrons kept at the defect, the nine fell by 25% on average (17% in HSE06 at those structures), and two by over 75%. At the same structures, 31 r²SCAN barriers differed in VASP by 0.05 eV (root mean square; 6%). Against the RPA at the same structures, 36 barriers of defects with H were on average 12% lower in r²SCAN, and 7 to 8% in HSE06 and DD-PBE0, while HISS's scattered by 12%. For 24 of bare vacancies, the root mean square difference was 5% in HSE06 and DD-PBE0, 10% in r²SCAN and 14% in HISS.", "lab_check": "We found no measured barrier or rate that is known to be this defect's, so these values are unchecked. Models of films' anneals and transistors' drift that were built on like calculations have missed their tests against measurements.", "cell": {"atoms": "In12 Ga36 Zn24 O96", "side_Å": 12.77, "film's_density_g/cm³": 5.48}, "site": "cell 6, site 134 (Ga2Zn), an O that was chosen at random, apart from its cell's others", "charges": [{"charge": "+1", "start": {"vacant_O_site_in_the_perfect_film": {"its_metals_(and_how_many_O_each_has)": "Ga at 1.82 Å (4 O), Ga at 1.83 Å (4 O), Zn at 1.99 Å (5 O)", "Bader_charge_e": -1.31, "electron's_potential_energy_over_the_mean_at_O_eV": -0.18}, "hydrogen_is": "H on metal", "hydrogen": [{"nearest_O_Å": 2.688, "its_metals": "Ga at 1.67 Å (3 O), Ga at 1.85 Å (3 O)", "Bader_charge_e": -0.46}]}, "search": "36 relaxations at neighbouring places, 25 NEBs and 31 saddles", "hops": [{"hop": "from H on metal to a hydroxyl", "saddles_on_the_way": 1, "H_moves_Å": [2.23], "film's_change": {"furthest_move": "Ga by 0.38 Å"}, "saddle": {"its_unstable_mode_moves_most": "H", "hydrogen": [{"nearest_O_Å": 1.463, "its_metals": "Ga at 1.83 Å (3 O)", "Bader_charge_e": 0.02}], "atoms_within_3.5_Å_of_the_moving_H_xyz": "H 0.00 0.00 0.00; O 0.77 1.24 -0.13; Ga -1.34 -0.56 -1.11; Ga -0.28 -1.85 1.32; Ga -0.32 2.15 1.17; O 1.48 -1.54 1.38; O -0.47 0.31 -2.51; Ga 0.88 1.48 -1.99; O -0.04 1.11 2.61; O 1.96 -1.72 -1.54; O -3.02 0.30 -0.75; O -2.19 2.00 1.18; Zn -3.10 -0.29 1.11; Zn 2.89 1.77 0.43", "imaginary_wavenumber_cm⁻¹": 1244}, "end": {"hydrogen_is": "a hydroxyl", "hydrogen": [{"nearest_O_Å": 0.992, "next_O_Å": 2.05, "between_those_O_Å": 3.02, "nearest_O's_metals": "Ga at 1.93 Å (4 O), Ga at 2.03 Å (4 O), Zn at 2.30 Å (4 O)", "Bader_charge_e": 0.63}], "trapped_electrons": {"of_the_highest_filled_level": "Ga with 3 O has 17% (and gains 0.63 e), Ga with 3 O has 13% (and gains 0.55 e)", "closest_of_those_metals": "Ga–Ga at 2.70 Å, against 3.31 in the perfect film"}}, "end_over_the_start_eV": {"r²SCAN": -0.15, "HSE06": -0.17, "DD-PBE0": -0.11, "HISS": 0.01, "HSE06, relaxed": -0.17}, "barrier_eV": {"r²SCAN": 1.15, "HSE06": 1.22, "DD-PBE0": 1.29, "HISS": 1.48, "HSE06, relaxed": 1.22}, "barrier's_range_across_methods": {"eV": 0.33, "percent_of_their_mean": 26}, "zero-point_change_eV": -0.09, "rates": {"100 °C": {"prefactor_THz": 640.0, "log10_of_the_rate_per_second": {"r²SCAN": -0.7, "HSE06": -1.6, "DD-PBE0": -2.6, "HISS": -5.2, "HSE06, relaxed": -1.6}, "range_in_decades": 4.5, "H's_rate_over_D's": 3.5}, "250 °C": {"prefactor_THz": 210.0, "log10_of_the_rate_per_second": {"r²SCAN": 3.3, "HSE06": 2.6, "DD-PBE0": 1.9, "HISS": 0.0, "HSE06, relaxed": 2.6}, "range_in_decades": 3.2, "H's_rate_over_D's": 2.1}, "400 °C": {"prefactor_THz": 130.0, "log10_of_the_rate_per_second": {"r²SCAN": 5.5, "HSE06": 5.0, "DD-PBE0": 4.4, "HISS": 3.0, "HSE06, relaxed": 5.0}, "range_in_decades": 2.5, "H's_rate_over_D's": 1.8}}}, {"hop": "from H on metal to a hydroxyl", "saddles_on_the_way": 1, "H_moves_Å": [2.77], "film's_change": {"furthest_move": "O by 0.58 Å", "move_over_0.5_Å": "1 O", "bonds_broken": "2 Zn–O"}, "saddle": {"its_unstable_mode_moves_most": "H", "hydrogen": [{"nearest_O_Å": 1.538, "its_metals": "Ga at 1.77 Å (3 O)", "Bader_charge_e": 0.02}], "atoms_within_3.5_Å_of_the_moving_H_xyz": "H 0.00 0.00 0.00; O 1.35 -0.42 -0.61; Ga -1.63 0.61 -0.37; Ga -0.64 -0.72 2.18; O 1.08 -0.27 2.25; O -0.90 1.65 -1.75; O 0.50 2.72 0.64; Zn 0.91 -1.88 -2.09; In 2.49 -1.25 1.12; O -1.63 -2.05 1.55; O -2.76 -0.66 -1.16; Ga 0.44 2.81 -1.18; Ga 2.50 0.41 -1.88", "imaginary_wavenumber_cm⁻¹": 1169}, "end": {"hydrogen_is": "a hydroxyl", "hydrogen": [{"nearest_O_Å": 0.973, "next_O_Å": 2.23, "between_those_O_Å": 3.15, "nearest_O's_metals": "Ga at 1.87 Å (4 O), In at 2.20 Å (5 O)", "Bader_charge_e": 0.6}], "trapped_electrons": {"of_the_highest_filled_level": "Ga with 3 O has 17% (and gains 0.63 e), Ga with 3 O has 14% (and gains 0.55 e)", "closest_of_those_metals": "Ga–Ga at 2.71 Å, against 3.31 in the perfect film"}}, "end_over_the_start_eV": {"r²SCAN": -0.58, "HSE06": -0.65, "DD-PBE0": -0.62, "HISS": -0.56, "HSE06, relaxed": -0.65}, "barrier_eV": {"r²SCAN": 1.25, "HSE06": 1.37, "DD-PBE0": 1.45, "HISS": 1.65, "HSE06, relaxed": 1.37}, "barrier's_range_across_methods": {"eV": 0.4, "percent_of_their_mean": 28}, "zero-point_change_eV": -0.1, "rates": {"100 °C": {"prefactor_THz": 1400.0, "log10_of_the_rate_per_second": {"r²SCAN": -1.7, "HSE06": -3.3, "DD-PBE0": -4.4, "HISS": -7.1, "HSE06, relaxed": -3.3}, "range_in_decades": 5.3, "H's_rate_over_D's": 3.2}, "250 °C": {"prefactor_THz": 500.0, "log10_of_the_rate_per_second": {"r²SCAN": 2.7, "HSE06": 1.5, "DD-PBE0": 0.7, "HISS": -1.2, "HSE06, relaxed": 1.5}, "range_in_decades": 3.8, "H's_rate_over_D's": 2.0}, "400 °C": {"prefactor_THz": 330.0, "log10_of_the_rate_per_second": {"r²SCAN": 5.2, "HSE06": 4.3, "DD-PBE0": 3.7, "HISS": 2.2, "HSE06, relaxed": 4.3}, "range_in_decades": 3.0, "H's_rate_over_D's": 1.7}}}, {"hop": "from H on metal to a hydroxyl", "saddles_on_the_way": 1, "H_moves_Å": [2.31], "film's_change": {"furthest_move": "Ga by 0.46 Å"}, "saddle": {"its_unstable_mode_moves_most": "H", "hydrogen": [{"nearest_O_Å": 1.448, "next_O_Å": 2.44, "between_those_O_Å": 3.18, "nearest_O's_metals": "Ga at 1.83 Å (3 O), In at 2.13 Å (5 O), In at 2.42 Å (6 O)", "its_metals": "Ga at 1.85 Å (3 O), Ga at 1.99 Å (3 O)", "Bader_charge_e": 0.05}], "atoms_within_3.5_Å_of_the_moving_H_xyz": "H 0.00 0.00 0.00; O 0.98 -0.59 0.89; Ga -0.71 -1.22 1.20; Ga -1.51 0.23 -1.29; O 0.69 2.30 -0.41; O 1.72 -0.83 -1.86; O -0.67 1.14 -2.69; In 2.56 -1.64 -0.09; O -1.50 -2.62 0.46; O -0.28 1.96 2.36; Ga -0.52 2.96 0.86; O -0.63 -1.00 3.04; Ga 0.66 2.36 -2.23; Zn -3.33 0.57 0.84; O -2.53 -1.09 -2.15", "imaginary_wavenumber_cm⁻¹": 1467}, "end": {"hydrogen_is": "a hydroxyl", "hydrogen": [{"nearest_O_Å": 0.979, "next_O_Å": 2.07, "between_those_O_Å": 3.03, "nearest_O's_metals": "Ga at 1.92 Å (3 O), In at 2.21 Å (5 O), In at 2.39 Å (6 O)", "Bader_charge_e": 0.62}], "trapped_electrons": {"of_the_highest_filled_level": "Ga with 3 O has 15% (and gains 0.62 e), Ga with 3 O has 15% (and gains 0.55 e), Zn with 4 O has 6% (and gains 0.14 e)", "closest_of_those_metals": "Ga–Zn at 2.61 Å, against 2.75 in the perfect film"}}, "end_over_the_start_eV": {"r²SCAN": -0.59, "HSE06": -0.63, "DD-PBE0": -0.59, "HISS": -0.5, "HSE06, relaxed": -0.63}, "barrier_eV": {"r²SCAN": 1.46, "HSE06": 1.54, "DD-PBE0": 1.62, "HISS": 1.82, "HSE06, relaxed": 1.54}, "barrier's_range_across_methods": {"eV": 0.36, "percent_of_their_mean": 23}, "zero-point_change_eV": -0.1, "rates": {"100 °C": {"prefactor_THz": 3100.0, "log10_of_the_rate_per_second": {"r²SCAN": -4.2, "HSE06": -5.3, "DD-PBE0": -6.3, "HISS": -9.1, "HSE06, relaxed": -5.3}, "range_in_decades": 4.9, "H's_rate_over_D's": 7.2}, "250 °C": {"prefactor_THz": 490.0, "log10_of_the_rate_per_second": {"r²SCAN": 0.7, "HSE06": -0.1, "DD-PBE0": -0.9, "HISS": -2.8, "HSE06, relaxed": -0.2}, "range_in_decades": 3.5, "H's_rate_over_D's": 2.5}, "400 °C": {"prefactor_THz": 280.0, "log10_of_the_rate_per_second": {"r²SCAN": 3.5, "HSE06": 2.9, "DD-PBE0": 2.3, "HISS": 0.8, "HSE06, relaxed": 2.9}, "range_in_decades": 2.7, "H's_rate_over_D's": 1.9}}}]}], "note_on_the_runs": "A run of rough relaxations has up to four, with the time of all and the steps of the longest.", "run_times": ["rough r²SCAN relaxations of a search, in our DFT code, 9 runs (168 atoms): 299 to 557 s each on 8 vCPUs (AMD EPYC).", "rough r²SCAN bands, with their saddles and descents, in our DFT code, 25 runs (168 atoms): 272 to 2,153 s each on 8 vCPUs (AMD EPYC).", "r²SCAN saddle search and single point, in our DFT code, 3 runs (168 atoms): 253 to 271 s each on 8 vCPUs (AMD EPYC).", "single points in HSE06, DD-PBE0, HISS, with the search for lower states, in our DFT code, 6 runs (168 atoms): 36 to 52 s each on one H200.", "HSE06 saddle search and single point, in our DFT code (168 atoms): 30 s on one H100.", "r²SCAN relaxation and single point, in our DFT code, 3 runs (168 atoms): 155 to 283 s each on 8 vCPUs (AMD EPYC).", "HSE06 relaxation and single point, in our DFT code, 3 runs (168 atoms): 23 to 24 s each on one H200.", "the whole cell's rough r²SCAN force constants, by finite differences, in our DFT code, 4 runs (168 atoms): 167 to 195 s each on one H200.", "HSE06 saddle search and single point, in our DFT code, 2 runs (168 atoms): 26 to 31 s each on one H200."]}